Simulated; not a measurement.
{"material": "amorphous Si₅₂Al₃₇Sc₁₁ oxide", "family": "silicate, aluminate and oxynitride glasses", "design": {"Al": 37, "Mg": 0, "Sr": 0, "La": 0, "Y": 0, "Sc": 11, "Ta": 0, "Ti": 0, "nitrogen": 0}, "nominal_atomic_percent": {"Si": 18.84, "Al": 13.41, "Sc": 3.99, "O": 63.77}, "method": "One small cell of this glass, which a learned potential quenched from the melt. r²SCAN in the DFT code relaxed the atoms without spin, in a cell whose volume the potential had set, and HSE06 was run on the result. A gap lies between a cell's highest filled and lowest empty levels at Γ, so tail and defect states count. The formation energy is from the elements' crystals and O₂ and N₂ molecules, with no correction. The quench is many orders of magnitude faster than any real melt's, and the glass has no hydrogen or pores, so a deposited film may be denser or lighter. This composition may crystallise or unmix when it is really melted.", "check_against_measurements": "None of these values has been checked against measurements.", "atoms_in_the_cell": {"Al": 11, "O": 51, "Sc": 3, "Si": 15}, "shows_crystalline_order": false, "formation_energy_ev_per_atom": -3.033, "r2scan_gap_ev": 3.438, "hse06_gap_ev": 4.915, "relaxation": {"converged": true, "steps": 7, "energy_change_ev": -0.136, "largest_force_left_ev_per_angstrom": 0.05}, "structure_from_the_learned_potential": {"cubic_cell_side_angstrom": 10.28, "positions_angstrom": {"Al": [[6.492, 3.733, 9.09], [4.092, 6.132, 0.817], [9.47, 8.402, 0.309], [7.904, 6.659, 2.711], [4.884, 1.776, 3.182], [0.719, 1.535, 4.916], [5.211, 7.03, 6.145], [2.409, 8.509, 0.916], [3.472, 3.949, 3.012], [0.374, 7.961, 3.116], [1.252, 4.207, 6.751]], "O": [[8.493, 9.295, 7.633], [3.718, 2.419, 9.182], [6.42, 7.991, 2.824], [6.334, 9.695, 0.786], [1.004, 1.965, 0.992], [0.262, 3.878, 8.138], [9.511, 6.591, 3.354], [9.288, 1.447, 4.621], [9.678, 9.367, 3.346], [8.834, 1.314, 2.039], [8.901, 10.095, 10.086], [4.682, 4.763, 1.986], [8.971, 1.624, 8.052], [5.038, 2.145, 6.902], [4.63, 10.224, 8.476], [6.196, 2.511, 2.173], [1.236, 0.349, 5.995], [3.833, 6.136, 5.375], [6.746, 4.283, 0.378], [3.073, 8.366, 9.597], [4.895, 0.081, 3.534], [2.773, 8.924, 7.113], [5.806, 8.357, 5.201], [1.184, 5.675, 5.771], [9.043, 2.859, 10.238], [0.621, 8.23, 1.318], [8.353, 6.648, 7.067], [2.638, 10.167, 1.381], [3.119, 7.175, 1.731], [6.257, 5.459, 6.199], [4.903, 7.635, 7.732], [3.41, 2.315, 2.19], [2.888, 4.147, 7.366], [9.884, 3.751, 2.418], [4.5, 3.183, 4.269], [7.317, 10.237, 3.795], [7.917, 4.092, 8.022], [8.065, 7.626, 1.145], [0.967, 3.178, 5.389], [1.501, 1.202, 3.428], [6.273, 1.944, 9.228], [0.301, 8.143, 6.697], [2.23, 5.004, 3.582], [5.583, 7.011, 0.456], [7.142, 5.121, 2.808], [0.646, 10.092, 8.42], [5.135, 4.435, 8.314], [3.234, 5.025, 10.007], [8.713, 4.538, 5.492], [9.659, 7.496, 9.144], [1.756, 7.603, 4.109]], "Sc": [[4.681, 3.959, 6.163], [10.185, 4.651, 4.161], [7.248, 1.104, 0.611]], "Si": [[1.269, 9.437, 7.015], [9.243, 3.122, 8.601], [6.44, 8.15, 1.127], [2.123, 1.251, 1.978], [7.836, 5.207, 6.61], [4.862, 1.517, 8.363], [3.893, 8.748, 8.287], [3.62, 4.029, 8.836], [6.022, 9.265, 3.92], [2.319, 6.237, 4.718], [9.325, 0.108, 8.516], [9.836, 2.535, 1.414], [8.831, 0.418, 3.514], [9.279, 7.828, 7.629], [6.251, 4.17, 1.882]]}}, "structure_relaxed_by_dft": {"cubic_cell_side_angstrom": 10.28, "positions_angstrom": {"Al": [[6.506, 3.743, 9.126], [4.077, 6.167, 0.815], [9.501, 8.382, 0.3], [7.912, 6.663, 2.705], [4.85, 1.76, 3.194], [0.697, 1.524, 4.894], [5.202, 7.051, 6.138], [2.432, 8.516, 0.932], [3.454, 3.962, 3.024], [0.372, 7.965, 3.131], [1.27, 4.193, 6.742]], "O": [[8.507, 9.307, 7.599], [3.725, 2.422, 9.211], [6.404, 7.989, 2.804], [6.318, 9.692, 0.782], [1.004, 1.974, 0.927], [0.269, 3.882, 8.133], [9.505, 6.588, 3.373], [9.261, 1.452, 4.621], [9.66, 9.365, 3.347], [8.834, 1.317, 2.014], [8.897, 10.079, 10.062], [4.665, 4.781, 1.996], [9.002, 1.627, 8.036], [5.051, 2.126, 6.929], [4.632, 10.215, 8.532], [6.165, 2.524, 2.194], [1.223, 0.325, 5.951], [3.832, 6.149, 5.379], [6.738, 4.323, 0.407], [3.111, 8.294, 9.621], [4.856, 0.06, 3.529], [2.793, 8.955, 7.129], [5.835, 8.374, 5.203], [1.19, 5.663, 5.777], [9.036, 2.876, 10.233], [0.641, 8.224, 1.326], [8.359, 6.666, 7.04], [2.653, 10.188, 1.358], [3.159, 7.21, 1.776], [6.262, 5.451, 6.208], [4.914, 7.641, 7.729], [3.379, 2.328, 2.202], [2.913, 4.116, 7.372], [9.897, 3.732, 2.427], [4.47, 3.172, 4.285], [7.292, 10.26, 3.741], [7.921, 4.091, 8.047], [8.069, 7.627, 1.131], [0.965, 3.17, 5.376], [1.403, 1.216, 3.359], [6.276, 1.947, 9.271], [0.317, 8.141, 6.684], [2.207, 5.015, 3.583], [5.586, 7.012, 0.433], [7.123, 5.138, 2.835], [0.644, 10.066, 8.401], [5.147, 4.415, 8.324], [3.24, 5.039, 10.005], [8.722, 4.515, 5.519], [9.671, 7.501, 9.122], [1.751, 7.613, 4.129]], "Sc": [[4.702, 3.915, 6.187], [10.19, 4.63, 4.168], [7.263, 1.056, 0.613]], "Si": [[1.279, 9.436, 6.989], [9.26, 3.12, 8.601], [6.448, 8.137, 1.114], [2.098, 1.263, 1.94], [7.84, 5.216, 6.607], [4.859, 1.507, 8.41], [3.892, 8.742, 8.306], [3.633, 4.028, 8.857], [6.014, 9.27, 3.904], [2.322, 6.247, 4.727], [9.336, 0.104, 8.495], [9.847, 2.541, 1.399], [8.824, 0.423, 3.513], [9.297, 7.848, 7.607], [6.227, 4.179, 1.906]]}}, "run_times": ["a learned potential's quench at 7 K/ps in LAMMPS, 4 melts to a run, 4 runs (400 to 403 atoms): 4,934 to 4,991 s each on 4 vCPUs (AMD EPYC).", "a learned potential's quench of 6 small cells in LAMMPS (80 atoms): 212 s on 4 vCPUs (AMD EPYC).", "r²SCAN relaxation, 6 runs (80 atoms): 25 to 74 s each on 16 vCPUs (AMD EPYC, Intel Xeon).", "r²SCAN single point, 6 runs (80 atoms): 6 to 15 s each on 16 vCPUs (AMD EPYC, Intel Xeon).", "HSE06 single point, 6 runs (80 atoms): 13 to 32 s each on 16 vCPUs (AMD EPYC, Intel Xeon)."]}